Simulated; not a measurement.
{"material": "R-3c Al₂O₃(01-12) on P3₁21 AlAsO₄(01-12)", "family": "junctions of semiconductors and insulators", "design": {"substrate": "AlAsO4", "film": "Al2O3", "fit": 1}, "method": "One abrupt interface between two stoichiometric slabs in vacuum, at 0 K, with the film strained to the substrate. Indices are on the axes of each space group's standard setting. Each crystal was relaxed beforehand in r²SCAN+rVV10 in VASP. The learned potential PET-MAD ranked its faces and endings, and with D3 chose the arrangement, and but for magnetic metals and some other magnets set the film's thinning and inner displacements and each slab's far face, which DFT holds as they are. r²SCAN+rVV10 in our DFT code (PAW, 480 eV, dipole correction) relaxed up to 6 Å on each side of the interface, and the same atoms of each slab alone, for up to three pairs of endings. The values are those of the pair with the highest work of separation less the cost of its two cuts, which is the potential's less what the bare slabs gain in DFT. That pair's bare substrate is then looked up in a table, made once beforehand, of the slabs that this library's calculations relaxed for the same cut of that face. The lowest in the same cell and on the same k-mesh is taken, unless one on another mesh, or in a smaller cell that tiles this one, is clearly lower. Any with more paired anions is passed over. The table's slab is run as it stands, in this cell and on this k-mesh, and here it's 0.29 J/m² lower than the search's own. So the work of separation, the substrate's bare levels and the dipole are that slab's. The bare film is the search's own, and may not be its lowest. The field that carries the joined cell's band edges to the interface is still fitted with the search's own slab. Band edges are those of the unstrained bulk crystals in HSE06, plus any spin–orbit shift, lined up by the atoms' potentials in each slab's middle, and followed to the interface along any field there. The spin–orbit shifts of AlAsO₄ are from r²SCAN in VASP.", "check_against_measurements": {"summary": "The valence offsets were compared with published measurements on 103 pairs, whatever face was measured, and the conduction offsets on 40, many of them derived from measured gaps. They were 0.91 and 0.93 eV off (root mean square). Half of the valence offsets were within 0.38 eV, but 19 missed by over 1 eV, and the worst by 3.9 eV. Sorted afterwards, those with a face that is said to be made neutral by a partly filled plane, or with a warning of a field, did no better than predicting no change, and those with a gap of over 6 eV were about 1.2 eV off. The work and the dipole are unchecked. About a fifth of the library was added after this comparison: most of its magnets, ordered alloys and semimetals, every crystal of over 24 atoms, and those with Pr, Nd or a noble gas.", "properties": {"valence offset": {"bar": "missed, with a mean error in a change of 0.92 eV, against a bar of 0.35 and 1.76 for predicting no change", "least_change_taken_as_resolved": "0.95 eV"}, "conduction offset": {"bar": "missed, with a mean error in a change of 0.70 eV, against a bar of 0.35 and 1.42 for predicting no change", "least_change_taken_as_resolved": "0.95 eV"}}}, "known_limit": "Our DFT code often warns that a k-mesh, which is shifted off Γ, lacks the crystal's symmetry. For 107 bulk crystals with that warning, the HSE06 gaps were within 0.1 eV of VASP's. Its effect on the slabs is untested.", "warnings": ["Nothing tests how far the two crystals would react in time, or whether this interface could be grown. Other faces, endings or oxygen contents can give very different values."], "caution": "Some of these results are doubtful; see the notes after them.", "substrate": {"formula": "AlAsO4", "space_group": "P3_121", "lattice_lengths_A": [4.959, 4.959, 11.207], "face": "(01-12)", "cells_in_the_ending": 1, "outer_planes_before_relaxing": "O₂, AlAsO₂ at 0.9 Å, AlAsO₄ at 1.4 Å, AlAsO₂ at 1.8 Å", "on_the_relaxed_bare_face": "each element's outermost atom lies at a depth of 0.0 Å for O, 1.1 Å for As and 1.1 Å for Al", "hse06_gap_eV": 6.23, "r2scan_rvv10_gap_without_spin_orbit_coupling_eV": 4.91, "spin_orbit_coupling_included": true, "bare_ionisation_energy_eV": 9.4, "bare_electron_affinity_eV": 3.17}, "film": {"formula": "Al2O3", "space_group": "R-3c", "lattice_lengths_A": [4.749, 4.749, 12.952], "face": "(01-12)", "cells_in_the_ending": 1, "outer_planes_before_relaxing": "O₂, Al₂ at 0.4 Å, O₂ at 1.1 Å, Al₂ at 1.8 Å", "on_the_relaxed_bare_face": "each element's outermost atom lies at a depth of 0.0 Å for O and 0.4 Å for Al", "note": "The lattice lengths are the unstrained crystal's, and the bare levels the strained film's.", "hse06_gap_eV": 8.2, "r2scan_rvv10_gap_without_spin_orbit_coupling_eV": 7.18, "spin_orbit_coupling_included": false, "bare_ionisation_energy_eV": 8.18, "bare_electron_affinity_eV": -0.01}, "fit": "3 cells of Al₂O₃(01-12) on 1 of AlAsO₄(01-12), with [01-1-1] along [2-1-10], in 70.0 Å² and 258 atoms; the film is strained by −0.9% and −3.0% in the plane and +1.7% along its normal", "values": {"valence_offset_eV": 0.66, "conduction_offset_eV": 2.63, "work_of_separation_J_per_m2": 1.76, "shortest_distance_across_A": 1.76, "interface_dipole_eV": -0.55, "alignment": "staggered (type II), with the lower conduction edge in AlAsO₄ and the higher valence edge in Al₂O₃"}, "standard_errors": {}, "definitions": {"valence_offset_eV": "The film's valence edge less the substrate's.", "conduction_offset_eV": "The film's conduction edge less the substrate's.", "work_of_separation_J_per_m2": "The energy to part the interface into two relaxed slabs, with the film still strained.", "shortest_distance_across_A": "The shortest distance between an atom of the substrate and one of the film.", "interface_dipole_eV": "How far joining raises the film's levels against the substrate's, from where a common vacuum level puts them."}, "search": ["the learned potential PET-MAD, with D3's dispersion, relaxed 32 placings, and has a work of separation of 2.09 J/m² for this one, against its own bare slabs", "AlAsO₄ ends, before relaxing and in one cell of its face, in O₂, AlAsO₂ at 0.9 Å, AlAsO₄ at 1.4 Å, AlAsO₂ at 1.8 Å", "Al₂O₃ ends, before relaxing and in one cell of its face, in O₂, Al₂ at 0.4 Å, O₂ at 1.1 Å, Al₂ at 1.8 Å"], "other_endings": [], "bonding": "shortest distance across 1.76 Å (O–Al, the film's atom first); contacts within 1.17 times their covalent radii and 0.7 Å of both atoms' shortest: O–Al 4.3 per nm² at 1.76–1.91 Å, Al–O 8.6 per nm² at 1.84–2.04 Å", "structure": {"cell_A": [[4.959, 0.0, 0.0], [0.0, 14.119, 0.0], [0.0, 0.0, 50.4]], "symbols": "O O O O Al As O O Al As O O As Al O O O O O O O O Al As O O Al As O O As Al O O O O O O O O Al As O O Al As O O As Al O O O O O O O O Al As O O Al As O O As Al O O O O O O O O Al As O O Al As O O As Al O O O O O O O O Al As O O Al As O O As Al O O O O O O Al Al O O Al Al O O O O Al Al O O Al Al O O O O Al Al O O Al Al O O O O Al Al O O Al Al O O O O Al Al O O Al Al O O O O Al Al O O Al Al O O O O Al Al O O Al Al O O O O Al Al O O Al Al O O O O Al Al O O Al Al O O O O Al Al O O Al Al O O O O Al Al O O Al Al O O O O Al Al O O Al Al O O O O Al Al O O Al Al O O O O Al Al O O Al Al O O O O Al Al O O Al Al O O", "substrate_atoms": 108, "positions_from_the_learned_potential_A": [[2.09, 3.02, 7.38], [3.46, 9.32, 6.92], [4.76, 0.7, 7.82], [1.51, 7.55, 7.83], [1.63, 11.78, 9.1], [3.17, 4.16, 8.22], [4.28, 5.43, 7.81], [2.53, 13.11, 8.37], [0.73, 2.21, 8.3], [2.61, 8.8, 8.19], [1.95, 4.91, 9.08], [0.01, 12.18, 8.68], [4.09, 13.6, 8.77], [0.78, 6.21, 8.67], [1.78, 10.09, 9.01], [4.28, 3.1, 8.92], [3.57, 8.3, 9.54], [1.46, 1.61, 9.77], [3.97, 13.97, 10.43], [0.97, 6.86, 10.32], [1.8, 12.07, 11.07], [4.24, 5.04, 11.24], [3.61, 8.93, 11.15], [1.12, 1.99, 11.37], [1.93, 3.4, 11.74], [4.55, 10.47, 11.48], [2.82, 13.52, 11.67], [0.22, 6.35, 11.71], [4.49, 2.2, 11.81], [2.07, 9.42, 11.87], [1.11, 10.76, 12.09], [3.6, 3.69, 12.1], [4.24, 7.65, 12.17], [1.72, 0.65, 12.18], [1.24, 5.97, 13.01], [3.72, 13.05, 13.08], [1.24, 11.16, 13.73], [3.72, 4.12, 13.8], [4.2, 9.44, 14.62], [1.76, 2.45, 14.64], [1.12, 6.4, 14.7], [3.59, 13.46, 14.71], [4.44, 0.77, 15.01], [2.0, 7.89, 15.03], [0.24, 10.8, 15.11], [2.73, 3.74, 15.11], [2.0, 13.72, 15.18], [4.44, 6.72, 15.21], [3.59, 8.15, 15.5], [1.12, 1.08, 15.51], [1.76, 5.04, 15.58], [4.2, 12.16, 15.59], [3.72, 3.36, 16.42], [1.24, 10.44, 16.49], [3.72, 8.55, 17.13], [1.24, 1.51, 17.21], [1.72, 6.83, 18.03], [4.24, 13.95, 18.04], [3.6, 3.79, 18.11], [1.11, 10.84, 18.12], [1.96, 12.27, 18.42], [4.48, 5.27, 18.44], [2.72, 8.19, 18.52], [0.25, 1.13, 18.52], [4.48, 11.1, 18.59], [1.96, 4.1, 18.61], [1.11, 5.53, 18.91], [3.6, 12.59, 18.92], [4.24, 2.42, 18.99], [1.72, 9.55, 19.0], [1.24, 0.75, 19.82], [3.72, 7.83, 19.9], [1.24, 5.94, 20.54], [3.72, 13.02, 20.62], [4.16, 4.27, 21.36], [1.67, 11.54, 21.21], [1.17, 1.29, 21.48], [3.55, 8.29, 21.48], [4.37, 9.74, 21.64], [2.07, 2.76, 21.75], [0.16, 5.63, 21.86], [2.69, 12.69, 21.94], [1.96, 8.6, 21.92], [4.53, 1.61, 22.13], [3.62, 3.01, 22.32], [1.07, 10.11, 21.97], [1.9, 14.1, 22.38], [4.14, 6.99, 22.37], [3.23, 12.09, 23.42], [0.97, 5.09, 23.32], [3.74, 3.51, 23.93], [1.06, 10.72, 23.61], [1.73, 1.98, 24.46], [4.54, 8.62, 24.39], [3.63, 12.67, 25.13], [1.16, 5.69, 24.84], [2.12, 7.04, 24.64], [4.9, 13.61, 24.25], [3.03, 2.86, 25.41], [0.52, 9.91, 24.92], [4.63, 6.07, 25.64], [2.07, 13.88, 25.73], [0.82, 0.69, 24.99], [3.58, 7.58, 25.37], [4.38, 10.96, 25.7], [1.92, 4.51, 25.78], [1.84, 9.46, 25.84], [4.42, 1.41, 25.81], [1.51, 2.57, 43.48], [3.98, 3.44, 43.48], [0.66, 4.05, 43.07], [3.14, 1.96, 43.07], [4.56, 0.91, 42.53], [2.08, 0.39, 42.53], [1.0, 1.81, 41.74], [3.47, 13.61, 41.74], [0.27, 3.46, 41.31], [2.75, 2.55, 41.31], [3.55, 0.2, 40.01], [1.07, 1.11, 40.01], [2.8, 1.83, 39.64], [0.32, 4.18, 39.64], [1.72, 3.27, 38.9], [4.2, 2.74, 38.9], [3.12, 13.59, 38.17], [0.64, 1.83, 38.17], [2.38, 1.11, 37.82], [4.86, 0.2, 37.82], [0.72, 2.55, 36.46], [3.2, 3.47, 36.46], [4.94, 4.19, 36.11], [2.46, 1.83, 36.11], [3.86, 0.92, 35.37], [1.38, 0.39, 35.37], [0.3, 1.83, 34.64], [2.78, 13.6, 34.64], [4.52, 3.46, 34.29], [2.03, 2.55, 34.29], [2.86, 0.2, 32.93], [0.38, 1.11, 32.92], [2.12, 1.83, 32.58], [4.6, 4.18, 32.58], [1.04, 3.27, 31.85], [3.52, 2.74, 31.86], [2.44, 13.59, 31.09], [4.92, 1.83, 31.09], [1.7, 1.11, 30.74], [4.18, 0.2, 30.76], [0.01, 2.54, 29.4], [2.53, 3.45, 29.42], [4.24, 4.18, 29.08], [1.8, 1.79, 29.0], [3.21, 0.87, 28.27], [0.71, 0.35, 28.26], [4.63, 1.85, 27.58], [2.11, 13.49, 27.55], [3.7, 3.36, 27.07], [1.36, 2.52, 27.32], [1.51, 7.28, 43.48], [3.98, 8.15, 43.48], [0.66, 8.76, 43.07], [3.14, 6.66, 43.07], [4.56, 5.62, 42.53], [2.08, 5.1, 42.53], [1.0, 6.52, 41.74], [3.47, 4.2, 41.74], [0.27, 8.17, 41.31], [2.75, 7.26, 41.31], [3.55, 4.91, 40.01], [1.07, 5.81, 40.01], [2.8, 6.54, 39.64], [0.32, 8.89, 39.64], [1.72, 7.98, 38.9], [4.2, 7.45, 38.9], [3.12, 4.18, 38.17], [0.64, 6.54, 38.17], [2.38, 5.82, 37.82], [4.86, 4.9, 37.82], [0.72, 7.26, 36.46], [3.2, 8.17, 36.46], [4.94, 8.89, 36.11], [2.46, 6.54, 36.11], [3.86, 5.62, 35.37], [1.38, 5.1, 35.37], [0.3, 6.53, 34.64], [2.78, 4.19, 34.64], [4.52, 8.17, 34.29], [2.03, 7.26, 34.29], [2.86, 4.9, 32.93], [0.38, 5.82, 32.92], [2.12, 6.54, 32.58], [4.6, 8.89, 32.58], [1.04, 7.97, 31.85], [3.52, 7.45, 31.87], [2.43, 4.18, 31.11], [4.91, 6.54, 31.11], [1.7, 5.82, 30.75], [4.17, 4.9, 30.77], [4.95, 7.25, 29.43], [2.54, 8.17, 29.43], [4.23, 8.91, 29.08], [1.8, 6.55, 29.03], [3.18, 5.57, 28.26], [0.66, 5.05, 28.3], [4.65, 6.51, 27.61], [2.07, 4.13, 27.62], [3.72, 8.02, 27.08], [1.32, 7.23, 27.37], [1.51, 11.98, 43.48], [3.98, 12.86, 43.48], [0.66, 13.47, 43.07], [3.14, 11.37, 43.07], [4.56, 10.32, 42.53], [2.08, 9.81, 42.53], [1.0, 11.23, 41.74], [3.47, 8.91, 41.74], [0.27, 12.88, 41.31], [2.75, 11.96, 41.31], [3.55, 9.61, 40.01], [1.07, 10.52, 40.01], [2.8, 11.24, 39.64], [0.32, 13.6, 39.64], [1.72, 12.68, 38.9], [4.2, 12.16, 38.9], [3.12, 8.89, 38.17], [0.64, 11.25, 38.17], [2.38, 10.52, 37.82], [4.86, 9.61, 37.82], [0.72, 11.96, 36.46], [3.2, 12.88, 36.46], [4.94, 13.6, 36.11], [2.46, 11.24, 36.11], [3.86, 10.33, 35.37], [1.38, 9.8, 35.37], [0.3, 11.24, 34.64], [2.78, 8.89, 34.64], [4.52, 12.88, 34.29], [2.03, 11.96, 34.29], [2.86, 9.61, 32.93], [0.38, 10.53, 32.92], [2.12, 11.25, 32.58], [4.6, 13.59, 32.58], [1.04, 12.69, 31.85], [3.52, 12.16, 31.86], [2.43, 8.89, 31.11], [4.92, 11.26, 31.1], [1.69, 10.53, 30.75], [4.17, 9.61, 30.78], [4.95, 11.96, 29.42], [2.55, 12.86, 29.4], [4.27, 13.6, 29.04], [1.77, 11.23, 29.0], [3.18, 10.26, 28.25], [0.65, 9.76, 28.3], [4.61, 11.27, 27.55], [2.05, 8.85, 27.55], [3.78, 12.82, 27.06], [1.32, 11.92, 27.36]], "relaxed_positions_A": [[2.09, 3.02, 7.38], [3.46, 9.32, 6.92], [4.76, 0.7, 7.82], [1.51, 7.55, 7.83], [1.63, 11.78, 9.1], [3.17, 4.16, 8.22], [4.28, 5.43, 7.81], [2.53, 13.11, 8.37], [0.73, 2.21, 8.3], [2.61, 8.8, 8.19], [1.95, 4.91, 9.08], [0.01, 12.18, 8.68], [4.09, 13.6, 8.77], [0.78, 6.21, 8.67], [1.78, 10.09, 9.01], [4.28, 3.1, 8.92], [3.57, 8.3, 9.54], [1.46, 1.61, 9.77], [3.97, 13.97, 10.43], [0.97, 6.86, 10.32], [1.8, 12.07, 11.07], [4.24, 5.04, 11.24], [3.61, 8.93, 11.15], [1.12, 1.99, 11.37], [1.93, 3.4, 11.74], [4.55, 10.47, 11.48], [2.82, 13.52, 11.67], [0.22, 6.35, 11.71], [4.49, 2.2, 11.81], [2.07, 9.42, 11.87], [1.11, 10.76, 12.09], [3.6, 3.69, 12.1], [4.24, 7.65, 12.17], [1.72, 0.65, 12.18], [1.24, 5.97, 13.01], [3.72, 13.05, 13.08], [1.24, 11.16, 13.73], [3.72, 4.12, 13.8], [4.2, 9.44, 14.62], [1.76, 2.45, 14.64], [1.12, 6.4, 14.7], [3.59, 13.46, 14.71], [4.44, 0.77, 15.01], [2.0, 7.89, 15.03], [0.24, 10.8, 15.11], [2.73, 3.74, 15.11], [2.0, 13.72, 15.18], [4.44, 6.72, 15.21], [3.59, 8.15, 15.5], [1.12, 1.08, 15.51], [1.76, 5.04, 15.58], [4.2, 12.16, 15.59], [3.72, 3.36, 16.42], [1.24, 10.44, 16.49], [3.72, 8.55, 17.13], [1.24, 1.51, 17.21], [1.72, 6.83, 18.03], [4.24, 13.95, 18.04], [3.6, 3.79, 18.11], [1.11, 10.84, 18.12], [1.96, 12.27, 18.42], [4.48, 5.27, 18.44], [2.72, 8.19, 18.52], [0.25, 1.13, 18.52], [4.48, 11.1, 18.59], [1.96, 4.1, 18.61], [1.11, 5.53, 18.91], [3.6, 12.59, 18.92], [4.24, 2.42, 18.99], [1.72, 9.55, 19.0], [1.24, 0.75, 19.82], [3.72, 7.83, 19.9], [1.24, 5.94, 20.54], [3.72, 13.02, 20.62], [4.16, 4.26, 21.36], [1.68, 11.54, 21.21], [1.16, 1.29, 21.48], [3.56, 8.29, 21.49], [4.38, 9.74, 21.62], [2.06, 2.76, 21.73], [0.16, 5.62, 21.86], [2.69, 12.68, 21.94], [1.97, 8.6, 21.92], [4.51, 1.61, 22.11], [3.61, 3.01, 22.32], [1.08, 10.11, 21.98], [1.89, 14.1, 22.36], [4.14, 6.99, 22.36], [3.24, 12.09, 23.42], [0.97, 5.08, 23.32], [3.72, 3.5, 23.93], [1.08, 10.71, 23.62], [1.72, 1.97, 24.44], [4.53, 8.63, 24.38], [3.64, 12.68, 25.14], [1.16, 5.7, 24.84], [2.13, 7.03, 24.61], [4.9, 13.61, 24.24], [3.0, 2.87, 25.42], [0.52, 9.9, 24.93], [4.63, 6.08, 25.63], [2.08, 13.89, 25.74], [0.81, 0.69, 25.0], [3.56, 7.6, 25.38], [4.39, 10.96, 25.7], [1.92, 4.51, 25.77], [1.85, 9.44, 25.83], [4.42, 1.4, 25.82], [1.52, 2.57, 43.49], [3.99, 3.45, 43.49], [0.67, 4.06, 43.08], [3.15, 1.96, 43.08], [4.57, 0.92, 42.54], [2.09, 0.4, 42.54], [1.0, 1.82, 41.75], [3.48, 13.62, 41.75], [0.28, 3.47, 41.32], [2.76, 2.56, 41.32], [3.56, 0.21, 40.02], [1.08, 1.11, 40.02], [2.81, 1.84, 39.64], [0.33, 4.19, 39.64], [1.73, 3.28, 38.9], [4.21, 2.75, 38.91], [3.13, 13.6, 38.17], [0.65, 1.84, 38.17], [2.39, 1.12, 37.82], [4.86, 0.2, 37.82], [0.73, 2.56, 36.46], [3.21, 3.47, 36.46], [4.95, 4.19, 36.11], [2.47, 1.83, 36.11], [3.87, 0.92, 35.37], [1.39, 0.4, 35.38], [0.31, 1.83, 34.64], [2.79, 13.61, 34.64], [4.52, 3.47, 34.29], [2.04, 2.56, 34.29], [2.87, 0.2, 32.93], [0.39, 1.12, 32.93], [2.13, 1.84, 32.58], [4.61, 4.19, 32.58], [1.04, 3.28, 31.84], [3.53, 2.75, 31.85], [2.45, 13.59, 31.1], [4.93, 1.84, 31.1], [1.7, 1.11, 30.74], [4.18, 0.21, 30.76], [0.02, 2.55, 29.39], [2.54, 3.46, 29.41], [4.25, 4.19, 29.09], [1.81, 1.8, 29.0], [3.21, 0.87, 28.27], [0.71, 0.36, 28.25], [4.64, 1.86, 27.58], [2.12, 13.49, 27.56], [3.7, 3.37, 27.06], [1.37, 2.52, 27.3], [1.52, 7.28, 43.49], [3.99, 8.15, 43.49], [0.67, 8.77, 43.08], [3.15, 6.67, 43.08], [4.57, 5.62, 42.54], [2.09, 5.11, 42.54], [1.0, 6.53, 41.75], [3.48, 4.21, 41.75], [0.28, 8.17, 41.32], [2.76, 7.26, 41.32], [3.56, 4.91, 40.02], [1.08, 5.82, 40.02], [2.81, 6.54, 39.64], [0.33, 8.89, 39.64], [1.73, 7.98, 38.9], [4.21, 7.46, 38.91], [3.13, 4.19, 38.17], [0.65, 6.55, 38.17], [2.39, 5.82, 37.82], [4.86, 4.91, 37.82], [0.73, 7.26, 36.46], [3.21, 8.18, 36.46], [4.95, 8.9, 36.11], [2.47, 6.54, 36.11], [3.87, 5.63, 35.37], [1.39, 5.1, 35.38], [0.31, 6.54, 34.64], [2.79, 4.19, 34.64], [4.52, 8.18, 34.29], [2.04, 7.26, 34.29], [2.87, 4.91, 32.93], [0.39, 5.83, 32.93], [2.13, 6.55, 32.58], [4.61, 8.89, 32.58], [1.04, 7.98, 31.85], [3.52, 7.46, 31.86], [2.44, 4.18, 31.11], [4.92, 6.55, 31.11], [1.7, 5.82, 30.74], [4.18, 4.91, 30.77], [4.95, 7.25, 29.42], [2.54, 8.18, 29.42], [4.24, 8.91, 29.09], [1.8, 6.55, 29.03], [3.19, 5.57, 28.25], [0.67, 5.05, 28.29], [4.65, 6.52, 27.62], [2.08, 4.14, 27.62], [3.72, 8.02, 27.08], [1.32, 7.23, 27.36], [1.52, 11.99, 43.49], [3.99, 12.86, 43.49], [0.67, 13.47, 43.08], [3.15, 11.38, 43.08], [4.57, 10.33, 42.54], [2.09, 9.81, 42.54], [1.0, 11.23, 41.75], [3.48, 8.91, 41.75], [0.28, 12.88, 41.32], [2.76, 11.97, 41.32], [3.56, 9.62, 40.02], [1.08, 10.53, 40.02], [2.81, 11.25, 39.64], [0.33, 13.6, 39.64], [1.73, 12.69, 38.9], [4.21, 12.16, 38.91], [3.13, 8.89, 38.17], [0.65, 11.25, 38.17], [2.39, 10.53, 37.82], [4.86, 9.62, 37.82], [0.73, 11.97, 36.46], [3.21, 12.89, 36.46], [4.95, 13.61, 36.11], [2.47, 11.25, 36.11], [3.87, 10.34, 35.37], [1.39, 9.81, 35.38], [0.31, 11.25, 34.64], [2.79, 8.9, 34.64], [4.52, 12.88, 34.29], [2.04, 11.97, 34.29], [2.87, 9.62, 32.93], [0.39, 10.53, 32.93], [2.13, 11.25, 32.58], [4.61, 13.6, 32.58], [1.05, 12.69, 31.84], [3.53, 12.17, 31.86], [2.44, 8.9, 31.12], [4.92, 11.26, 31.1], [1.7, 10.53, 30.74], [4.18, 9.62, 30.78], [4.96, 11.96, 29.42], [2.56, 12.87, 29.4], [4.27, 13.61, 29.05], [1.78, 11.23, 29.0], [3.18, 10.27, 28.25], [0.65, 9.76, 28.28], [4.61, 11.27, 27.56], [2.05, 8.85, 27.56], [3.78, 12.82, 27.04], [1.33, 11.93, 27.35]], "largest_force_eV_per_A": 0.061}, "notes_on_the_results": {"warnings": ["Alone, the slab of AlAsO₄ has states deep in its gap, as a face that isn't fully reconstructed does. Its bare levels, the dipole and the work may therefore be far from a real surface's, and so may the line-up where the crystals hardly bond.", "The joined cell has rearranged, moving an atom of O in AlAsO₄ by 1.7 Å, and another search could end elsewhere.", "Alone, the slab of AlAsO₄ has rearranged, moving an atom of O by 2.2 Å. Its bare levels are that slab's, and the work is measured against it.", "The method joins the film to the table's slab again only where under 0.5 J/m² of work is left, so this joined cell is the search's own, and may not be the lowest. A lower one would have a higher work, and could have another line-up and dipole.", "The comparison with measurements had each search's own bare slabs and joined cell, so it doesn't test a work that is found this way."]}, "run_times": ["structure search with the learned potential PET-MAD and D3 (258 atoms): 970 s on 16 vCPUs (AMD EPYC).", "r²SCAN+rVV10 potentials and edges of a bulk crystal in our DFT code, 2 runs (10 to 18 atoms): 8 to 13 s each on 16 vCPUs (AMD EPYC, Intel Xeon).", "HSE06 band edges of a bulk crystal in our DFT code, 2 runs (10 to 18 atoms): 14 to 20 s each on 16 vCPUs (AMD EPYC, Intel Xeon).", "r²SCAN+rVV10 relaxation of a slab in our DFT code, 3 runs (108 to 258 atoms): 78 to 701 s each on 16 vCPUs (AMD EPYC).", "r²SCAN+rVV10 single point of a slab in our DFT code, 3 runs (108 to 258 atoms): 48 to 153 s each on 16 vCPUs (AMD EPYC, Intel Xeon).", "r²SCAN+rVV10 single point of the table's slab in our DFT code (108 atoms): 203 s on 16 vCPUs (Intel Xeon).", "HSE06 band edges of AlAsO₄, at listed points and over the zone, in our DFT code (18 atoms): 19 s on 16 vCPUs (AMD EPYC).", "HSE06 band edges of Al₂O₃, at listed points and over the zone, in our DFT code (10 atoms): 9 s on 16 vCPUs (AMD EPYC)."]}